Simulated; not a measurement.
{"reaction": "HfH(CH3O)3 + SiH4 → HfH2(CH3O)2 + SiH3OCH3", "what": "Exchange of ligands in the gas: CH3O on Hf changes places with H on the Si of SiH4.", "about": "One reaction of two uncharged molecules in the gas. The first is a precursor for atomic layer or chemical vapour deposition, a fragment of one or the product of its earlier exchanges, and the other a co-reactant, etchant, by-product or radical that it may meet. Such reactions run where doses overlap, and are only analogues of those on a surface. The reaction was listed by rule, so the same pair may react faster in another way, and its molecules may never have been made. Each is taken as a monomer, though some, such as BH3 and many of Al's, dimerise. Formulas show which atoms are joined, and no multiple bonds.", "method": {"program": "PySCF 2.15.1, in Gaussian basis sets with density fitting. Elements beyond Kr have scalar-relativistic core potentials, and lighter ones no relativity.", "search": "The learned potential OrbMol-v2 searched each molecule's shapes, conformers and spins. It sought the path from random guesses with the bonds half made, and by drawing the free molecules together, and followed each saddle down on both sides. Isomers of one complex are taken to interconvert freely.", "structures": "The lowest few forms of each molecule and the lowest path's saddles were relaxed in ωB97X-D3(BJ), in def2-TZVP with def2-SVP on C and H. So were that path's intermediates, and the reactants' complex and the deepest one where the potential binds them by over 34 kJ/mol, in one whole spin. That functional also gave the harmonic vibrations (by finite differences), the dipoles, the Mayer bond orders and the Hirshfeld charges, whose free atoms are spherical, spin-restricted Hartree–Fock ones.", "energies": "Single points on those structures in def2-TZVPD, with no counterpoise correction. ωB97M-V is the main method, and each molecule has the spin that is lowest in it. Open shells are unrestricted, and so is a singlet saddle, pair's complex or molecule with a partly filled d shell, where ωB97X-D3(BJ) finds that lower. Those states were tested for stability only in that functional, from which the others start. The d⁰ molecules of Cr, Ru and Os were tested too, unless a doubt says otherwise, but are taken as open shells only where all four functionals prefer that by 8 kJ/mol or more, since exact exchange favours it. Other singlet molecules are restricted and untested. r²SCAN has no exact exchange, and usually puts barriers too low. Spin–orbit coupling is left out, but for the levels of free O, OH and halogen atoms, which are from separate first-order PBE0 runs in our DFT code.", "CCSD(T)": "On restricted Hartree–Fock orbitals with a frozen core, in def2-TZVPP, plus MP2's change on going to def2-QZVPP. It isn't extrapolated to a complete basis. Transition metals' outer s and p shells, and the d shells of Ga to Br and In to I, are correlated in these valence bases with no counterpoise correction, which overbinds their saddles and complexes (by up to 26 kJ/mol, or 39%, in a few tests in MP2).", "thermal_terms": "Ideal gases at 1 bar, of rigid rotors with unscaled harmonic vibrations, each in one conformer. The entropy of modes under about 100 cm⁻¹ is damped by Grimme's formula. All the methods share these terms.", "rates": "Transition-state theory from the free reactants over each saddle, with Eckart's tunnelling. That is in series with their meeting, as hard spheres 5 Å across, and with the products' parting, by detailed balance with such a meeting (or for a single product, with its falling apart at kT/h). They're forward rates, in the limit of high pressure, with any complex in a steady state. An error of 10 kJ/mol changes one eightfold at 300 °C. The shared entropies' error can be tenfold too, and isn't in the spread."}, "known_errors": ["Against measurements on small molecules, ωB97M-V missed three of our five marks. Its reaction enthalpies are off by 7 kJ/mol on average (8%) in 27 cases with no transition metal, which passed, and by 20 (24%) in 14 with one, which missed. Its 16 rates of abstraction are off threefold on average, which passed. Its 12 other rates are off twentyfold, and their changes between like cases by 106%, which missed. The worst are its only two of transition metals: Ti(NMe2)4 with NH3 is ten million times too slow, for no known reason, and Fe(CO)4 with H2, which changes spin, 20,000 times too fast. Its 20 activation energies are off by 7 kJ/mol (42%), which missed. In that order CCSD(T), which lacks that Ti case, is off by 6%, 16%, elevenfold, eightfold and 21%. Four more cases have no calculated rate. Nearly all the rates are of silanes and germanes, and none is of Mo, W, Ru, Rh or Ir, nor of an exchange between centres, a silylation, an addition to an oxo or a transfer of O.", "In 47 random cases with a rate, most of them small, a separate search from other random starts gave one over ten times higher in 1 (2%), by 300,000 times, and over ten times lower in 2.", "DFT refines only the potential's lowest saddle for a stage, unless that fails. "], "molecules": {"HfH(CH3O)3": {"spin": "singlet", "reacting_bonds": ["Hf–O 1.92 Å, order 1.02"], "charges_e": ["Hf +0.79"], "dipole_D": 2.86, "symmetry_number": 3}, "SiH4": {"spin": "singlet", "reacting_bonds": ["Si–H 1.48 Å, order 0.96"], "charges_e": ["Si +0.29"], "dipole_D": 0.0, "symmetry_number": 12}, "HfH2(CH3O)2": {"spin": "singlet", "reacting_bonds": ["Hf–H 1.87 Å, order 0.95"], "charges_e": ["Hf +0.74"], "dipole_D": 3.27, "symmetry_number": 2}, "SiH3OCH3": {"spin": "singlet", "reacting_bonds": ["Si–O 1.65 Å, order 1.13"], "charges_e": ["Si +0.38"], "dipole_D": 1.22, "symmetry_number": 1}}, "reaction_enthalpy_at_298_K_kJ_mol": {"ωB97M-V": 97.7, "PW6B95-D3(BJ)": 103.5, "PBE0-D3(BJ)": 103.0, "r²SCAN-D4": 105.5, "CCSD(T)": 105.7, "range": "8.0 kJ/mol, 8% of their mean size", "signs": "agree"}, "of_which_zero_point_kJ_mol": 1.0, "reaction_entropy_at_298_K_J_mol_K": 36.7, "ωB97M-V_reaction_free_energy_at_1_bar_kJ_mol": {"100 °C": 83.1, "200 °C": 78.2, "300 °C": 73.0, "400 °C": 67.6}, "paths": [{"whole_spin": "singlet", "tries": 160, "path": "The lowest found. A lower one may exist.", "stages": [{"saddle_between": "the reactants' complex and the products' complex, by descents on the potential, whose saddle is like this one", "imaginary_mode_cm-1": "266i", "enthalpy_over_the_free_reactants_at_298_K_kJ_mol": {"ωB97M-V": 45.8, "PW6B95-D3(BJ)": 44.8, "PBE0-D3(BJ)": 43.3, "r²SCAN-D4": 44.7, "CCSD(T)": 43.8, "range": "2.5 kJ/mol, 6% of their mean size", "signs": "agree"}, "of_which_zero_point_kJ_mol": 10.3, "entropy_at_298_K_J_mol_K": -149.2, "parting": ["Hf–O 2.13 Å, order 0.51", "Si–H 1.64 Å, order 0.58"], "forming": ["Hf–H 2.03 Å, order 0.33", "Si–O 1.84 Å, order 0.60"], "other_bonds_between_the_two": ["Hf–Si 3.12 Å, order 0.17"], "charge_on_the_first_reactants_atoms_e": 0.13, "structure_Å": "Hf 0.00 0.00 0.00; C 3.00 -1.32 -0.42; H 3.16 -1.69 -1.45; H 3.10 -2.16 0.28; H 3.78 -0.57 -0.19; O 1.73 -0.73 -0.31; C -1.56 -1.36 2.57; H -2.59 -1.67 2.33; H -1.60 -0.64 3.41; H -0.99 -2.25 2.90; O -0.96 -0.77 1.45; C -1.09 2.42 -1.93; H -0.34 2.90 -2.58; H -1.53 1.56 -2.45; H -1.86 3.16 -1.67; O -0.46 1.94 -0.74; H -0.99 -0.61 -1.48; Si 0.34 3.06 0.47; H 0.61 1.58 1.12; H 0.47 3.53 1.90; H -0.61 4.14 0.01; H 1.67 3.29 -0.16"}], "lowest_complexes_found": [{"what": "the products' complex", "enthalpy_over_the_free_reactants_at_298_K_kJ_mol": {"ωB97M-V": 33.7, "PW6B95-D3(BJ)": 34.1, "PBE0-D3(BJ)": 32.5, "r²SCAN-D4": 34.6, "range": "2.1 kJ/mol, 6% of their mean size", "signs": "agree"}, "entropy_at_298_K_J_mol_K": -142.7, "parting": ["Hf–O 2.21 Å, order 0.35", "Si–H 1.93 Å, order 0.33"], "forming": ["Hf–H 1.94 Å, order 0.61", "Si–O 1.72 Å, order 0.82"], "other_bonds_between_the_two": ["Hf–Si 3.20 Å, order 0.16"], "charge_on_the_first_reactants_atoms_e": 0.09}]}], "rates": {"°C": [100, 200, 300, 400], "log10_rate_constant_cm3_per_molecule_and_s": {"ωB97M-V": [-21.3, -19.1, -18.0, -17.3], "PW6B95-D3(BJ)": [-22.0, -19.2, -18.0, -17.2], "PBE0-D3(BJ)": [-21.9, -19.0, -17.8, -17.1], "r²SCAN-D4": [-22.2, -19.2, -18.0, -17.2], "CCSD(T)": [-22.3, -19.2, -17.9, -17.1], "range": [1.0, 0.2, 0.2, 0.2]}, "ωB97M-V_log10_chance_per_collision": [-11.9, -9.8, -8.7, -8.0], "ωB97M-V_limited_at_300_°C_by": "a saddle", "ωB97M-V_tunnelling_factor_at_the_highest_saddle": [1.0, 1.0, 1.0, 1.0]}, "run_times": ["search over shapes, conformers and spins, with the learned potential OrbMol-v2, 4 runs (5 to 17 atoms): 13 to 34 s each on 4 vCPUs (AMD EPYC, Intel Xeon).", "ωB97X-D3(BJ) relaxations and vibrations, and single points in four functionals, in PySCF, 2 runs (13 to 17 atoms): 307 to 658 s each on 8 vCPUs (AMD EPYC).", "ωB97X-D3(BJ) relaxations and vibrations, and single points in four functionals, in PySCF, 2 runs (5 to 9 atoms): 24 to 119 s each on 4 vCPUs (AMD EPYC, Intel Xeon).", "search for a reaction's path, with the learned potential OrbMol-v2, 2 runs (22 atoms): 426 to 873 s each on 16 vCPUs (AMD EPYC, Intel Xeon).", "ωB97X-D3(BJ) saddle search and vibrations, and single points in four functionals, in PySCF (22 atoms): 2,654 s on 8 vCPUs (Intel Xeon).", "ωB97X-D3(BJ) relaxation of a complex, its vibrations, and single points in four functionals, in PySCF (22 atoms): 1,982 s on 8 vCPUs (AMD EPYC).", "CCSD(T) in a triple-zeta basis, and MP2 in that and a quadruple-zeta one, in PySCF, 2 runs (17 to 22 atoms): 2,467 to 6,502 s each on 32 vCPUs (AMD EPYC, Intel Xeon).", "CCSD(T) in a triple-zeta basis, and MP2 in that and a quadruple-zeta one, in PySCF, 2 runs (5 to 9 atoms): 38 to 110 s each on 4 vCPUs (AMD EPYC, Intel Xeon).", "CCSD(T) in a triple-zeta basis, and MP2 in that and a quadruple-zeta one, in PySCF (13 atoms): 1,417 s on 16 vCPUs (Intel Xeon)."]}